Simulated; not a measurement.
{"property": "ideal shear strength", "host": "InP", "host_structure": "zinc-blende", "load": "shear on (1 1 1) along [1 1 -2]", "guest": "N on 1 of 8 P sites", "cell": "In8P7N", "series": ["The ideal strength of zinc-blende InP in shear on (1 1 1) along [1 1 -2], with a guest on 1 of 8 P sites", "The ideal strength of zinc-blende InP in shear on (1 1 1) along [1 1 -2], by its share of N on P sites"], "definition": "The crystal's (1 1 1) planes, whose normal is z, are sheared evenly towards [1 1 -2], which is x, with its atoms and the other five stresses relaxed. The guests form an ordered, neutral superlattice, whether or not so much would dissolve. Its planes of guests can set the peak, so a random solution's strength may be quite different. The ideal strength is the first peak of the true stress against the engineering strain, along a path that keeps the cell's periodicity and the symmetry that the load leaves. It is an upper bound for a crystal with no defects, and real ones usually fail far below it.", "method": "r²SCAN, PBEsol and RPBE each relaxed the crystal and followed its own path, in VASP 6.6.1 (a patched build), in a cell of 16 atoms with 216 k-points and Gaussian smearing of 0.1 eV. All values are from plane waves to 600 eV and the PAW datasets In_d_GW, P_h and N_GW_new. Stresses were corrected for the basis's Pulay stress. An optimiser of ours relaxed whatever the load's symmetry leaves free, until what was left should change the stress by about 1% or 0.02 GPa, though a point, even the peak, can be some 6% high where the crystal is about to give way. The highest point was then nudged, within that symmetry, and relaxed again more tightly. A fall of under 2% or 0.1 GPa isn't counted as a peak. The peak is the highest calculated point, so its strain can be off by half a step, and its stress can be about 2% low. HSE06 is a single point at r²SCAN's peak, on 8 k-points. Its stress is the slope of its energy along that path, with r²SCAN's change to the finer mesh added, so it only estimates its own peak. The runs had no spin, and at the highest stress a start from parallel moments found no lower state. With no load, the cell was also relaxed from a shake, which found nothing over 0.015 eV lower. It was then relaxed with each unlike bond of the guest pulled open by 1 Å, and with two open, which found nothing over 0.01 eV lower. The pure host's path, on its own usual k-mesh, was tested near its highest stress, and further back if it was unstable there. The test took the phonons by finite displacements (Phonopy), at the 16 wavevectors of a supercell of 32 atoms with 48 k-points, and long waves in every direction from the elastic constants under that stress. It misses instabilities at other wavevectors, and any that has healed by that strain. Wavevectors are in the conventional cell's reciprocal vectors. Gaps are those on the k-mesh. There is no spin–orbit coupling, zero-point motion or temperature.", "known_errors": "Values of this sort haven't been checked against measurements. In a sample of cases, a finer k-mesh with less smearing moved most peaks by under 1%, but several metals' by up to 7%. Where a curve pauses, the mesh can also decide whether that pause counts as the first peak, and so change the value severalfold. Single points in a second code, our DFT code, on the same structures gave most peak stresses within 2%, and all over 1 GPa within 6%. Where PBEsol's peak was estimated in the same way as HSE06's, as a test, it missed that functional's own by 1% at the median, but by over 10% in a few cases. With free carriers the first slope is less certain than the peak. On the finer mesh with less smearing it rose by 6% with B in Si, though it didn't move with Si in AlN.", "peak_stress_GPa": {"r2SCAN": 4.27, "PBEsol": 3.51, "RPBE": 4.03, "HSE06": 4.68}, "agreement": "The methods span 1.17 GPa, or 28% of their mean size.", "strain_at_the_peak_percent": {"r2SCAN": 31.5, "PBEsol": 28.0, "RPBE": 31.5}, "how_the_path_ends": {"r2SCAN, PBEsol and RPBE": "The stress passes through a smooth peak."}, "earlier_instability": "Whether a distortion that the path forbids sets in earlier wasn't tested. In r²SCAN, in the pure host, no tested phonon or long wave is clearly unstable at a strain of 31.5%, where the stress is 96% of its highest.", "pure_host_peak_stress_on_the_same_k_points_GPa": {"r2SCAN": 4.76, "PBEsol": 3.98, "RPBE": 4.41}, "change_from_the_pure_host_percent": {"r2SCAN": -10.2, "PBEsol": -11.6, "RPBE": -8.6}, "agreement_on_the_change": "The methods agree on the sign. They span 3 percentage points, or 30% of their mean size.", "unstrained_crystal": {"space_group": "F-43m (216)", "conventional_cell_to_which_the_indices_refer_as_a_mean_over_the_supercell": {"r2SCAN": {"a_ang": 5.794}, "PBEsol": {"a_ang": 5.768}, "RPBE": {"a_ang": 5.905}}, "volume_that_the_guest_adds_good_to_about_1_r2SCAN_ang3": -23.1, "structure_r2SCAN": {"cell_ang": [[-2.365, 4.097, 6.69], [-2.365, -4.097, 6.69], [4.731, 0.0, 6.69]], "atoms_ang": ["In 0.000 0.000 0.225", "In 2.154 0.000 3.270", "P 2.381 0.000 5.843", "In -1.077 -1.865 3.270", "P -1.191 -2.062 5.843", "In 1.176 -2.037 6.695", "P 1.191 -2.062 9.210", "In -1.077 1.865 3.270", "P -1.191 2.062 5.843", "In 1.176 2.037 6.695", "P 1.191 2.062 9.210", "In -2.352 0.000 6.695", "P -2.381 0.000 9.210", "In 0.000 0.000 10.021", "P 0.000 0.000 12.544", "N 0.000 0.000 2.509"]}}, "path_r2SCAN": {"columns": ["strain_percent", "stress_GPa", "energy_meV_per_atom", "volume_change_percent", "strain_along_z_percent", "the_In–P_bond_that_stretches_most_ang", "gap_eV"], "rows": ["0.0 | 0.0 | 0.0 | 0.0 | 0.0 | 2.583 | 0.0", "1.4 | 0.37 | 0.4 | 0.0 | 0.0 | 2.585 | 0.0", "3.5 | 0.88 | 2.4 | 0.0 | 0.0 | 2.59 | 0.11", "7.0 | 1.65 | 9.2 | -0.2 | 0.0 | 2.598 | 0.15", "10.5 | 2.3 | 20.0 | -0.4 | 0.0 | 2.609 | 0.18", "14.0 | 2.84 | 34.0 | -0.7 | -0.1 | 2.622 | 0.22", "17.5 | 3.27 | 50.8 | -1.1 | -0.3 | 2.635 | 0.19", "21.0 | 3.61 | 69.8 | -1.7 | -0.5 | 2.652 | 0.14", "24.5 | 3.89 | 90.6 | -2.4 | -0.8 | 2.67 | 0.12", "28.0 | 4.12 | 112.8 | -3.1 | -1.2 | 2.692 | 0.14", "31.5 | 4.27 | 136.1 | -4.0 | -1.5 | 2.715 | 0.14", "33.2 | 4.23 | 147.7 | -4.6 | -1.6 | 2.729 | 0.08", "35.0 | 4.05 | 158.7 | -5.5 | -1.7 | 2.752 | 0.0"]}, "path_PBEsol_strain_percent_and_stress_GPa": "0.0 0.0; 1.4 0.34; 3.5 0.8; 7.0 1.51; 10.5 2.1; 14.0 2.59; 17.5 2.96; 21.0 3.24; 24.5 3.44; 26.2 3.49; 27.3 3.51; 28.0 3.51; 28.4 3.47; 28.9 3.18; 29.8 2.99; 31.5 3.01", "path_RPBE_strain_percent_and_stress_GPa": "0.0 0.0; 1.4 0.34; 3.5 0.8; 7.0 1.52; 10.5 2.13; 14.0 2.64; 17.5 3.07; 21.0 3.41; 24.5 3.68; 28.0 3.89; 31.5 4.03; 35.0 3.91", "at_the_highest_stress_r2SCAN": {"space_group": "Cm (8)", "stresses_xx_yy_zz_yz_xz_xy_GPa_tension_positive": [0.0, 0.0, 0.0, 0.0, 4.27, 0.0], "bonds_in_the_cell_with_their_lengths_unstrained_and_here_ang": ["2 In–P: 2.58 to 2.71", "2 In–P: 2.52 to 2.60", "4 In–P: 2.58 to 2.63", "4 In–P: 2.52 to 2.56", "2 In–N: 2.28 to 2.30", "2 In–P: 2.52 to 2.54", "2 In–P: 2.52 to 2.53", "2 more sets", "4 In–P: 2.58 to 2.56", "2 In–P: 2.52 to 2.50", "2 In–N: 2.28 to 2.24"], "structure": {"cell_ang": [[-0.093, 4.292, 6.591], [-0.093, -4.292, 6.591], [6.508, 0.0, 6.591]], "atoms_ang": ["In 0.127 0.000 0.312", "In 2.942 0.000 3.161", "P 4.314 0.000 5.504", "In -0.099 -1.912 3.347", "P 0.836 -2.127 5.798", "In 3.297 -2.059 6.503", "P 3.968 -2.127 8.974", "In -0.099 1.912 3.347", "P 0.836 2.127 5.798", "In 3.297 2.059 6.503", "P 3.968 2.127 8.974", "In -0.086 0.000 6.770", "P 0.529 0.000 9.228", "In 2.978 0.000 9.878", "P 4.069 0.000 12.243", "N 0.734 0.000 2.526"]}}, "gaps_there_on_HSE06's_mesh_eV": {"HSE06": 0.33, "r2SCAN": 0.21}, "run_times": ["r²SCAN relaxation of the crystal, in VASP, 2 runs (2 atoms): 41 to 186 s each on 16 vCPUs (AMD EPYC, Intel Xeon).", "r²SCAN relaxations of the crystal with its guest, in VASP (16 atoms): 923 s on 32 vCPUs (AMD EPYC).", "r²SCAN relaxation of the crystal, in VASP, 2 runs (16 atoms): 2,649 to 5,313 s each on 32 vCPUs (AMD EPYC).", "r²SCAN relaxations along the path, in VASP, 8 runs (16 atoms): 1,098 to 1,872 s each on 32 vCPUs (AMD EPYC, Intel Xeon).", "r²SCAN relaxations along the path, in VASP, 7 runs (2 atoms): 278 to 1,731 s each on 16 vCPUs (AMD EPYC, Intel Xeon).", "r²SCAN phonons and stiffness of the unstrained crystal, in VASP (32 atoms): 2,566 s on 32 vCPUs (AMD EPYC).", "r²SCAN phonons and stiffness of the strained crystal, in VASP (32 atoms): 9,819 s on 32 vCPUs (Intel Xeon).", "r²SCAN single point at the peak, and a trial of moments, in VASP (16 atoms): 1,442 s on 32 vCPUs (AMD EPYC).", "HSE06 single point at the peak, in VASP (16 atoms): 1,556 s on 32 vCPUs (AMD EPYC).", "r²SCAN single point at the peak, in VASP (16 atoms): 86 s on 32 vCPUs (AMD EPYC).", "PBEsol relaxation of the crystal, in VASP (16 atoms): 204 s on 32 vCPUs (Intel Xeon).", "PBEsol relaxations along the path, in VASP, 7 runs (16 atoms): 1,270 to 2,212 s each on 32 vCPUs (AMD EPYC, Intel Xeon).", "PBEsol relaxation of the crystal, in VASP (2 atoms): 33 s on 16 vCPUs (AMD EPYC).", "PBEsol relaxations along the path, in VASP (2 atoms): 707 s on 16 vCPUs (AMD EPYC).", "RPBE relaxation of the crystal, in VASP (16 atoms): 255 s on 32 vCPUs (Intel Xeon).", "RPBE relaxations along the path, in VASP, 5 runs (16 atoms): 858 to 1,795 s each on 32 vCPUs (AMD EPYC, Intel Xeon).", "RPBE relaxation of the crystal, in VASP (2 atoms): 25 s on 16 vCPUs (Intel Xeon).", "RPBE relaxations along the path, in VASP (2 atoms): 771 s on 16 vCPUs (AMD EPYC)."]}